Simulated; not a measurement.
{"series": "Wet etching of Si(OSiH₃)(OH)₂–OSiH₃ by water", "what_changes": "the number of explicit waters", "about": "These values are gathered from the members' own records, and the series may have further members that aren't given here. A pair of members is compared in the methods that have both. The methods disagree on it if two put it in opposite orders, each by more than any stated margin, and it's otherwise too close to tell if one is within that margin. Signs are counted likewise. A percentage is null where the mean size is within the margin. Agreement between methods doesn't show that they're right.", "quantities": [{"quantity": "the free-energy barrier at 25 °C, in kJ/mol, as the largest rise from the separate reactants, their complex or an intermediate", "methods_and_checks": ["Each cluster is a free molecule, whose name gives the bond that breaks after a dash, or as atoms 1 and 2 of its SMILES, and one step's rate isn't a film's etch rate. The functionals' values are def2-TZVPD single points by PySCF 2.15.1, in SMD water unless another continuum is named, on B3LYP-D4's structures, which a learned potential proposed, and with B3LYP-D4's vibrations. Any CCSD(T) is Psi4 1.11's DLPNO, with MP2's correction to the basis limit and ωB97M-V's solvation. The separate reactants are the cluster alone, and the etchant with its waters, each at 1 mol/L but for water, which is pure. Every method's barrier is along the path whose top is the lowest found by ωB97M-V, though it may start from a minimum beside that path, and every method's highest free energy is on that same path, which needn't be the lowest by the other methods. These calculations missed their check against measurements. ωB97M-V's barriers are 13 kJ/mol (17%) off on average for molecules in water, and order 49 of 53 clearly different pairs rightly, but its differences are about as far off as the measured ones are large. Against films' etch rates it's 27 kJ/mol (30%) off for Si, Ge and their compounds, and 44 (54%) too low for metals' oxides. It orders only 24 of 35 clear pairs of films rightly, and wrongly makes nitride faster than silica in dilute HF, and Ge slower than Si in H₂O₂."], "members": [{"member": "no further water molecules", "note": "Associative.", "ωB97M-V": 143.2, "PBE0-D3(BJ)": 140.1, "r²SCAN-D4": 133.3, "LC-ωPBE-D3(BJ)": 143.8, "CCSD(T)": 153.2, "ωB97M-V in C-PCM": 141.6}, {"member": "1 further water molecule", "note": "Associative.", "ωB97M-V": 112.3, "PBE0-D3(BJ)": 108.9, "r²SCAN-D4": 100.4, "LC-ωPBE-D3(BJ)": 111.4, "CCSD(T)": 123.1, "ωB97M-V in C-PCM": 113.0}, {"member": "2 further water molecules", "note": "Associative.", "ωB97M-V": 90.6, "PBE0-D3(BJ)": 86.5, "r²SCAN-D4": 75.2, "LC-ωPBE-D3(BJ)": 91.1, "CCSD(T)": 102.6, "ωB97M-V in C-PCM": 98.1}, {"member": "3 further water molecules", "note": "Associative.", "ωB97M-V": 90.3, "PBE0-D3(BJ)": 86.1, "r²SCAN-D4": 77.9, "LC-ωPBE-D3(BJ)": 89.9, "CCSD(T)": 99.4, "ωB97M-V in C-PCM": 96.2}, {"member": "4 further water molecules", "note": "Associative.", "ωB97M-V": 81.1, "PBE0-D3(BJ)": 75.6, "r²SCAN-D4": 67.4, "LC-ωPBE-D3(BJ)": 79.9, "ωB97M-V in C-PCM": 92.1}, {"member": "6 further water molecules", "note": "Associative.", "ωB97M-V": 76.8, "PBE0-D3(BJ)": 73.4, "r²SCAN-D4": 66.5, "LC-ωPBE-D3(BJ)": 74.3, "ωB97M-V in C-PCM": 81.6}], "agreement": {"margin": 4.0, "all methods": {"on_each_member's_sign": {"agree": 6, "disagree": 0}, "on_each_pair's_order": {"agree": 13, "disagree": 0, "too_close_to_tell": 2}}, "PBE0-D3(BJ) against ωB97M-V": {"on_each_member's_sign": {"agree": 6, "disagree": 0}, "on_each_pair's_order": {"agree": 13, "disagree": 0, "too_close_to_tell": 2}, "mean_difference": -3.95, "mean_absolute_difference_as_percent_of_the_mean_size": 4.0, "mean_absolute_difference_in_changes_between_members_as_percent_of_their_mean_size": 3.5}, "r²SCAN-D4 against ωB97M-V": {"on_each_member's_sign": {"agree": 6, "disagree": 0}, "on_each_pair's_order": {"agree": 13, "disagree": 0, "too_close_to_tell": 2}, "mean_difference": -12.3, "mean_absolute_difference_as_percent_of_the_mean_size": 12.4, "mean_absolute_difference_in_changes_between_members_as_percent_of_their_mean_size": 9.0}, "LC-ωPBE-D3(BJ) against ωB97M-V": {"on_each_member's_sign": {"agree": 6, "disagree": 0}, "on_each_pair's_order": {"agree": 14, "disagree": 0, "too_close_to_tell": 1}, "mean_difference": -0.65, "mean_absolute_difference_as_percent_of_the_mean_size": 1.0, "mean_absolute_difference_in_changes_between_members_as_percent_of_their_mean_size": 5.0}, "ωB97M-V in C-PCM against ωB97M-V": {"on_each_member's_sign": {"agree": 6, "disagree": 0}, "on_each_pair's_order": {"agree": 14, "disagree": 0, "too_close_to_tell": 1}, "mean_difference": 4.72, "mean_absolute_difference_as_percent_of_the_mean_size": 5.3, "mean_absolute_difference_in_changes_between_members_as_percent_of_their_mean_size": 19.8}, "CCSD(T) against ωB97M-V": {"on_each_member's_sign": {"agree": 4, "disagree": 0}, "on_each_pair's_order": {"agree": 5, "disagree": 0, "too_close_to_tell": 1}, "mean_difference": 10.5, "mean_absolute_difference_as_percent_of_the_mean_size": 9.6, "mean_absolute_difference_in_changes_between_members_as_percent_of_their_mean_size": 5.3}}}, {"quantity": "the path's highest free energy above the separate reactants at 25 °C, in kJ/mol", "methods_and_checks": ["Each cluster is a free molecule, whose name gives the bond that breaks after a dash, or as atoms 1 and 2 of its SMILES, and one step's rate isn't a film's etch rate. The functionals' values are def2-TZVPD single points by PySCF 2.15.1, in SMD water unless another continuum is named, on B3LYP-D4's structures, which a learned potential proposed, and with B3LYP-D4's vibrations. Any CCSD(T) is Psi4 1.11's DLPNO, with MP2's correction to the basis limit and ωB97M-V's solvation. The separate reactants are the cluster alone, and the etchant with its waters, each at 1 mol/L but for water, which is pure. Every method's barrier is along the path whose top is the lowest found by ωB97M-V, though it may start from a minimum beside that path, and every method's highest free energy is on that same path, which needn't be the lowest by the other methods. These calculations missed their check against measurements. ωB97M-V's barriers are 13 kJ/mol (17%) off on average for molecules in water, and order 49 of 53 clearly different pairs rightly, but its differences are about as far off as the measured ones are large. Against films' etch rates it's 27 kJ/mol (30%) off for Si, Ge and their compounds, and 44 (54%) too low for metals' oxides. It orders only 24 of 35 clear pairs of films rightly, and wrongly makes nitride faster than silica in dilute HF, and Ge slower than Si in H₂O₂."], "members": [{"member": "no further water molecules", "ωB97M-V": 143.2, "PBE0-D3(BJ)": 140.1, "r²SCAN-D4": 133.3, "LC-ωPBE-D3(BJ)": 143.8, "CCSD(T)": 153.2, "ωB97M-V in C-PCM": 141.6}, {"member": "1 further water molecule", "ωB97M-V": 112.3, "PBE0-D3(BJ)": 108.9, "r²SCAN-D4": 100.4, "LC-ωPBE-D3(BJ)": 111.4, "CCSD(T)": 123.1, "ωB97M-V in C-PCM": 113.0}, {"member": "2 further water molecules", "ωB97M-V": 90.6, "PBE0-D3(BJ)": 86.5, "r²SCAN-D4": 75.2, "LC-ωPBE-D3(BJ)": 91.1, "CCSD(T)": 102.6, "ωB97M-V in C-PCM": 98.1}, {"member": "3 further water molecules", "ωB97M-V": 90.3, "PBE0-D3(BJ)": 86.1, "r²SCAN-D4": 77.9, "LC-ωPBE-D3(BJ)": 89.9, "CCSD(T)": 99.4, "ωB97M-V in C-PCM": 96.2}, {"member": "4 further water molecules", "ωB97M-V": 81.1, "PBE0-D3(BJ)": 75.6, "r²SCAN-D4": 67.4, "LC-ωPBE-D3(BJ)": 79.9, "ωB97M-V in C-PCM": 92.1}, {"member": "6 further water molecules", "ωB97M-V": 76.8, "PBE0-D3(BJ)": 73.4, "r²SCAN-D4": 66.5, "LC-ωPBE-D3(BJ)": 74.3, "ωB97M-V in C-PCM": 81.6}], "agreement": {"margin": 4.0, "all methods": {"on_each_member's_sign": {"agree": 6, "disagree": 0}, "on_each_pair's_order": {"agree": 13, "disagree": 0, "too_close_to_tell": 2}}, "PBE0-D3(BJ) against ωB97M-V": {"on_each_member's_sign": {"agree": 6, "disagree": 0}, "on_each_pair's_order": {"agree": 13, "disagree": 0, "too_close_to_tell": 2}, "mean_difference": -3.95, "mean_absolute_difference_as_percent_of_the_mean_size": 4.0, "mean_absolute_difference_in_changes_between_members_as_percent_of_their_mean_size": 3.5}, "r²SCAN-D4 against ωB97M-V": {"on_each_member's_sign": {"agree": 6, "disagree": 0}, "on_each_pair's_order": {"agree": 13, "disagree": 0, "too_close_to_tell": 2}, "mean_difference": -12.3, "mean_absolute_difference_as_percent_of_the_mean_size": 12.4, "mean_absolute_difference_in_changes_between_members_as_percent_of_their_mean_size": 9.0}, "LC-ωPBE-D3(BJ) against ωB97M-V": {"on_each_member's_sign": {"agree": 6, "disagree": 0}, "on_each_pair's_order": {"agree": 14, "disagree": 0, "too_close_to_tell": 1}, "mean_difference": -0.65, "mean_absolute_difference_as_percent_of_the_mean_size": 1.0, "mean_absolute_difference_in_changes_between_members_as_percent_of_their_mean_size": 5.0}, "ωB97M-V in C-PCM against ωB97M-V": {"on_each_member's_sign": {"agree": 6, "disagree": 0}, "on_each_pair's_order": {"agree": 14, "disagree": 0, "too_close_to_tell": 1}, "mean_difference": 4.72, "mean_absolute_difference_as_percent_of_the_mean_size": 5.3, "mean_absolute_difference_in_changes_between_members_as_percent_of_their_mean_size": 19.8}, "CCSD(T) against ωB97M-V": {"on_each_member's_sign": {"agree": 4, "disagree": 0}, "on_each_pair's_order": {"agree": 5, "disagree": 0, "too_close_to_tell": 1}, "mean_difference": 10.5, "mean_absolute_difference_as_percent_of_the_mean_size": 9.6, "mean_absolute_difference_in_changes_between_members_as_percent_of_their_mean_size": 5.3}}}]}